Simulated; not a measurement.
{"property": "nucleation of a metal on a surface: a small cluster, flat against heaped", "metal": "Cu", "atoms": 3, "substrate": "monolayer WSe₂", "series": ["Cu clusters on monolayer WSe₂, by the number of atoms", "Clusters of 3 atoms on monolayer WSe₂, by the metal", "Clusters of 3 Cu atoms, by the substrate"], "slab": "It's one free-standing layer. Its cell has 48 atoms.", "method": "Plane-wave PAW DFT, with a dipole correction, a 2×2 k-mesh and 0.03 eV of Gaussian smearing, from which the energies are extrapolated to none. r²SCAN+rVV10 (cutoff 450 eV) chose the structures. PBEsol (420 eV) and rev-vdW-DF2 (420 eV) relaxed those again wherever they give a value, with no wider search. Each of these has its own lattice constant. In the DFT code each final energy had a search for lower electronic states with collinear spins, which doesn't try every magnetic order. There is no spin–orbit, zero-point or thermal term, and no vibrations were calculated. The free atom is in each method's lowest state, which needn't be the real atom's.", "search": "The learned potentials PET-MAD-S v1.6.0 and PET-OMat-S v1.0.0 (with D3) and a third one relaxed 370 random, grown and altered starts, and any that split or came within 4.3 Å of its periodic image was dropped. r²SCAN+rVV10 at 450 eV on a 1×1 k-mesh shifted off Γ began to relax 11 of their low structures, and went on with 5, of which 2 had the full settings. A potential also chose some of the relaxations' steps, but every structure here ends on DFT's own forces (at most 0.06 eV/Å, or 0.08 in the other relaxed methods).", "definitions": "A cluster is heaped if an atom sits on top of others, or stands over 1.2 Å above one and clearly further from the slab, so an upright one counts. Any other is called flat, and can be tilted, puckered or even three-dimensional. Either may be a saddle. One under which a bond of the slab has parted counts apart, as reacted. Reactions, alloying and defects weren't searched for. But for their difference, the energies are of the lower of flat and heaped, and a positive binding is a gain.", "known_errors": "This method missed our own marks against measurements. In r²SCAN+rVV10, dimers' binding on metals had a median error of 47% (0.09 eV; always guessing the measured median gives 34%), too strong in 6 of 14, with the right sign in 10 of 11 changes over 0.1 eV. Lone atoms' binding, nearly all on metals, had a median error of 26% (0.53 eV; always guessing the measured median gives 15%), too strong in 21 of 26, with the right sign in 48 of 62 changes over 0.1 eV. Whether the flat cluster of six is the lower gave the observed wetting in 50 of 59 pairs, and wrongly said 'wets' in 9 and 'does not wet' in 0, while guessing that metals alone are wetted gets 50. No nitride, silica or passivated face was among these. A search of twice the effort from another seed, on 25 random pairs of this sort, ended over 0.1 eV lower for 8 of 129 structures and as much higher for 1 (by at most 1.2 eV, or 11% of that one's binding against free atoms). It found 6 forms that the first hadn't, and missed 3. With a denser mesh (and a metal one layer thicker) or a wider sheet, the binding per atom of 12 clusters of four against free atoms moved by at most 0.09 eV (2%). Heaped less flat moved by at most 0.11 eV (10% of its mean size), but for one case whose new search missed the lowest heap, by 2.0 eV.", "doubts": ["Some of these results are doubtful; see the notes after them."], "energies_eV": {"heaped less flat, for the whole cluster (positive if flat is lower)": {"r²SCAN+rVV10": -0.24, "PBEsol": -0.35, "rev-vdW-DF2": -0.23}, "binding per atom, against lone adatoms": {"r²SCAN+rVV10": 0.72, "PBEsol": 0.7, "rev-vdW-DF2": 0.76}, "binding of the last atom, against a lone adatom": {"r²SCAN+rVV10": 1.11, "PBEsol": 1.05, "rev-vdW-DF2": 1.02}, "energy per atom over the bulk metal": {"r²SCAN+rVV10": 2.09, "PBEsol": 1.99, "rev-vdW-DF2": 1.83}, "binding per atom, against free atoms": {"r²SCAN+rVV10": 2.04, "PBEsol": 2.08, "rev-vdW-DF2": 1.77}}, "agreement_on_the_sign": {"heaped less flat, for the whole cluster (positive if flat is lower)": "all 3 methods agree", "binding per atom, against lone adatoms": "all 3 methods agree"}, "structures_in_r²SCAN+rVV10": {"surface_cell_ang": [[13.2, 0.0], [6.6, 11.43]], "flat": {"shape": "planar", "raised_atoms": 0, "distances_between_neighbours_ang": [2.27, 2.3, 2.37], "each_atom's_nearest_in_the_slab_ang": ["Se 2.32", "Se 2.35", "Se 2.38"], "heights_over_the_clean_slab's_highest_atom_but_H_ang": [2.25, 2.27, 2.29], "largest_move_of_a_slab_atom_but_H_ang": 0.05, "bader_charge_e": 0.34, "atoms'_Hirshfeld_moments_muB": [-0.1, -0.1, -0.1], "moment_of_the_cell_muB": -1.0, "highest_filled_and_lowest_empty_level_on_the_mesh_from_the_vacuum_eV": [-3.78, -3.59], "binding_within_the_cluster_lifted_off_and_frozen_eV": 3.96, "binding_of_that_frozen_cluster_to_the_slab_eV": 1.92, "distance_to_its_periodic_image_ang": 10.8, "atoms_from_its_middle_ang": ["Cu 1.13 0.66 -0.02", "Cu -1.15 0.70 0.00", "Cu 0.02 -1.36 0.02"], "nearest_slab_atoms_ang": ["Se 1.61 0.82 -2.29", "Se -1.76 0.81 -2.27", "Se -0.08 -2.08 -2.25"]}, "heaped": {"shape": "planar", "raised_atoms": 1, "distances_between_neighbours_ang": [2.28, 2.31, 2.42], "each_atom's_nearest_in_the_slab_ang": ["Se 2.39, Se 2.41, Se 2.43", "Se 2.41", "Se 3.96"], "heights_over_the_clean_slab's_highest_atom_but_H_ang": [1.37, 2.01, 3.56], "largest_move_of_a_slab_atom_but_H_ang": 0.11, "bader_charge_e": 0.39, "atoms'_Hirshfeld_moments_muB": [0.1, 0.1, 0.1], "moment_of_the_cell_muB": 1.0, "highest_filled_and_lowest_empty_level_on_the_mesh_from_the_vacuum_eV": [-3.62, -3.47], "binding_within_the_cluster_lifted_off_and_frozen_eV": 3.96, "binding_of_that_frozen_cluster_to_the_slab_eV": 2.17, "distance_to_its_periodic_image_ang": 11.2, "atoms_from_its_middle_ang": ["Cu -0.83 0.53 -0.94", "Cu 1.14 -0.71 -0.30", "Cu -0.31 0.19 1.25"], "nearest_slab_atoms_ang": ["Se -2.57 1.51 -2.26", "Se 0.88 1.54 -2.30", "Se 2.41 -1.37 -2.24", "Se -0.87 -1.49 -2.30", "W -0.86 0.52 -3.91"]}}, "lone_adatom": {"binding_against_the_free_atom_eV": {"r²SCAN+rVV10": 1.32, "PBEsol": 1.38, "rev-vdW-DF2": 1.01}, "in_r²SCAN+rVV10": {"each_atom's_nearest_in_the_slab_ang": ["Se 2.36, Se 2.36, Se 2.36"], "heights_over_the_clean_slab's_highest_atom_but_H_ang": [1.33], "largest_move_of_a_slab_atom_but_H_ang": 0.09, "bader_charge_e": 0.23, "atoms'_Hirshfeld_moments_muB": [0.4], "moment_of_the_cell_muB": 1.0, "highest_filled_and_lowest_empty_level_on_the_mesh_from_the_vacuum_eV": [-4.15, -3.65]}}, "free_atom's_unpaired_electrons": {"r²SCAN+rVV10": 1.0, "PBEsol": 1.0, "rev-vdW-DF2": 1.0, "HSE06+D3(BJ)": 1.0}, "bulk_metal_cohesive_energy_eV": {"r²SCAN+rVV10": 4.14, "PBEsol": 4.08, "rev-vdW-DF2": 3.6}, "clean_slab_in_r²SCAN+rVV10": {"band_edges_from_the_vacuum_on_a_3x3_mesh_through_Gamma_eV": [-5.35, -3.64]}, "other_runs": "Those of the lone adatom, the clean slab and the other references are in this pair's record of two atoms, and each smaller cluster's in its own.", "notes_on_the_results": {"doubts": ["The program questioned the state or energy of the heaped cluster in r²SCAN+rVV10 (unconfirmed_state)."]}, "run_times": ["relaxations with a learned potential, and not DFT, 3 runs (51 atoms): 1 to 12 s each on one shared H100.", "search for a cluster's structures on the learned potential PET-MAD-S v1.6.0 (51 atoms): 243 s on 8 vCPUs (AMD EPYC).", "search for a cluster's structures on the learned potential PET-OMat-S v1.0.0 (51 atoms): 145 s on 8 vCPUs (AMD EPYC).", "r²SCAN+rVV10 points of a first look at a cluster, in the DFT code, 5 runs (51 atoms): 74 to 120 s each on 8 vCPUs (AMD EPYC).", "r²SCAN+rVV10 points of a first look at a cluster (first steps chosen on PET-MAD-S v1.6.0, corrected to them), in the DFT code, 4 runs (51 atoms): 94 to 128 s each on 8 vCPUs (AMD EPYC).", "r²SCAN+rVV10 points of a first look at a cluster (first steps chosen on PET-OMat-S v1.0.0, corrected to them), in the DFT code, 2 runs (51 atoms): 96 to 98 s each on 8 vCPUs (AMD EPYC).", "r²SCAN+rVV10 points that relax a cluster (first steps chosen on PET-MAD-S v1.6.0, corrected to them), in the DFT code, 3 runs (51 atoms): 62 to 242 s each on 8 vCPUs (AMD EPYC).", "r²SCAN+rVV10 points that relax a cluster, in the DFT code, 2 runs (51 atoms): 82 to 170 s each on 8 vCPUs (AMD EPYC).", "r²SCAN+rVV10 points that relax a cluster, with the search for lower states (first steps chosen on PET-MAD-S v1.6.0, corrected to them), in the DFT code (51 atoms): 438 s on 16 vCPUs (AMD EPYC).", "r²SCAN+rVV10 points that relax a cluster, with the search for lower states, in the DFT code (51 atoms): 466 s on 16 vCPUs (AMD EPYC).", "PBEsol points that relax a cluster, with the search for lower states (first steps chosen on PET-MAD-S v1.6.0, corrected to them), in the DFT code (51 atoms): 253 s on 16 vCPUs (AMD EPYC).", "rev-vdW-DF2 points that relax a cluster, with the search for lower states (first steps chosen on PET-MAD-S v1.6.0, corrected to them), in the DFT code (51 atoms): 242 s on 16 vCPUs (AMD EPYC).", "r²SCAN+rVV10 single points of a cluster lifted off its slab, with the search for lower states, in the DFT code, 2 runs (3 atoms): 38 to 48 s each on 8 vCPUs (AMD EPYC).", "PBEsol points that relax a cluster, with the search for lower states, in the DFT code (51 atoms): 222 s on 16 vCPUs (AMD EPYC).", "rev-vdW-DF2 points that relax a cluster, with the search for lower states, in the DFT code (51 atoms): 210 s on 16 vCPUs (AMD EPYC)."]}